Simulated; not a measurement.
{"formula": "Rb3PaS8", "space_group": "I-42m", "property": "effective masses", "method": {"name": "r²SCAN+rVV10 without spin–orbit coupling or phonons, as the bare bands' conductivity masses, averaged over each edge's carriers at 300 K", "program": "The DFT code and BoltzTraP2 26.3.1"}, "notes": ["A carrier's mass is the harmonic mean over directions.", "The distance to the next band is the least at one k-point, among the states within 0.1 eV of the edge.", "In reality an actinide's 5f bands are much changed by spin–orbit coupling and by correlation, which are left out, so the figures for any edge that is made of them are only a rough guide.", "Coordinates of k are in the reciprocal axes of the conventional cell.", "The remaining notes are on the crystal's structure and ground state.", "Few compounds of Pa have been made, so a missing competing phase is likelier than usual.", "The gap in r²SCAN+rVV10 is typically 20 to 30% too narrow, by our tests.", "With spin–orbit coupling a gap in r²SCAN+rVV10 is usually too narrow, so it needn't be nearer the real one than the gap without."], "caution": "Some of these results are doubtful; see the notes after them.", "values": {"electron_mass_mₑ": 12, "electron_masses_by_direction_mₑ": {"in the ab plane": 11, "along c": 14}, "electron_density_of_states_mass_mₑ": 16, "effective_density_of_conduction_states_at_300_K_per_cm3": 1.6e+21, "conduction_bottom_at": "zone-boundary point k = (0.5, 0, 0.5)", "distance_to_the_next_conduction_band_eV": 0.0, "hole_mass_mₑ": 1.6, "hole_masses_by_direction_mₑ": {"in the ab plane": 1.6, "along c": 1.6}, "hole_density_of_states_mass_mₑ": 2.4, "effective_density_of_valence_states_at_300_K_per_cm3": 9.4e+19, "valence_top_at": "zone-boundary point k = (0.5, 0.5, 0)", "distance_to_the_next_valence_band_eV": 0.28}, "structure": {"cell": {"a": 8.537, "c": 9.566}, "sites": [["Rb", "2a", 0, 0, 0], ["Rb", "4d", 0, 0.5, 0.25], ["Pa", "2b", 0, 0, 0.5], ["S", "8i", 0.1432, 0.1432, 0.2851], ["S", "8i", 0.2244, 0.2244, 0.4782]], "relaxed_in": "r²SCAN+rVV10", "starting_structure": "a guess, made by putting other elements into another crystal's structure, and relaxing or resizing it with learned potentials"}, "ground_state": {"method": "r²SCAN+rVV10", "program": "dft", "energy_above_hull_meV_per_atom": 0, "magnetic_order": "none"}, "notes_on_the_results": {"notes": ["HSE06 puts the conduction bottom at Γ, so the electrons' masses may differ from these."], "on_the_method": {"known_error": "We have no test on bands as narrow as its electrons', whose masses depend strongly on the functional, and whose real carriers often hop as small polarons."}}, "run_times": {"this_property": ["r²SCAN+rVV10 single point with band energies (12 atoms, 3×3×3 k-mesh, bands at 27 k-points): 15 s on 4 vCPUs (Intel Xeon).", "r²SCAN+rVV10 single point with band energies, 4 runs (12 atoms, 3×3×3 k-mesh): from 9 s (bands at 62 k-points) to 25 s (bands at 320 k-points) on 16 vCPUs, summing to 75 s.", "BoltzTraP2, band interpolation and Boltzmann transport (12 atoms, 9 bands, 208 irreducible k-points): 5 s on 4 vCPUs (Intel Xeon).", "Together these used 21 vCPU-minutes."]}}